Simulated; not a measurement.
{"material": "Fd-3m Si(111) on P-3m1 La₂O₃(0001)", "family": "junctions of semiconductors and insulators", "design": {"substrate": "La2O3", "film": "Si", "fit": 1}, "method": "One abrupt interface between two stoichiometric slabs in vacuum, at 0 K, with the film strained to the substrate. Indices are on the axes of each space group's standard setting. Each crystal was relaxed beforehand in r²SCAN+rVV10 in VASP. The learned potential PET-MAD ranked its faces and endings, and with D3 chose the arrangement, and but for magnetic metals and some other magnets set the film's thinning and inner displacements and each slab's far face, which DFT holds as they are. r²SCAN+rVV10 in our DFT code (PAW, 480 eV, dipole correction) relaxed up to 6 Å on each side of the interface, and the same atoms of each slab alone, for up to three pairs of endings. The values are those of the pair with the highest work of separation less the cost of its two cuts, which is the potential's less what the bare slabs gain in DFT. A bare slab of diamond, Si, Ge or SiC is then run again, as a single point, from parallel spins on its atoms that lack a fourth neighbour. If that lowers it by over 0.02 J/m², the joined cell is run from the same start. A cell that spin lowers by over 0.005 J/m², and leaves with a force of over 0.3 eV/Å, is relaxed again with it, and each cell's lowest state counts. That is done for the first pair of endings, and for any other that trails it by less than the first's bare slabs gain plus 0.15 J/m², and their ranking then counts each joined cell's gain too. Band edges are those of the unstrained bulk crystals in HSE06, plus any spin–orbit shift, lined up by the atoms' potentials in each slab's middle, and followed to the interface along any field there. The spin–orbit shifts of La₂O₃ are from r²SCAN in VASP.", "check_against_measurements": {"summary": "The valence offsets were compared with published measurements on 103 pairs, whatever face was measured, and the conduction offsets on 40, many of them derived from measured gaps. They were 0.91 and 0.93 eV off (root mean square). Half of the valence offsets were within 0.38 eV, but 19 missed by over 1 eV, and the worst by 3.9 eV. Sorted afterwards, those with a face that is said to be made neutral by a partly filled plane, or with a warning of a field, did no better than predicting no change, and those with a gap of over 6 eV were about 1.2 eV off. The work and the dipole are unchecked. About a fifth of the library was added after this comparison: most of its magnets, ordered alloys and semimetals, every crystal of over 24 atoms, and those with Pr, Nd or a noble gas.", "properties": {"valence offset": {"bar": "missed, with a mean error in a change of 0.92 eV, against a bar of 0.35 and 1.76 for predicting no change", "least_change_taken_as_resolved": "0.95 eV"}, "conduction offset": {"bar": "missed, with a mean error in a change of 0.70 eV, against a bar of 0.35 and 1.42 for predicting no change", "least_change_taken_as_resolved": "0.95 eV"}}}, "known_limit": "Our DFT code often warns that a k-mesh, which is shifted off Γ, lacks the crystal's symmetry. For 107 bulk crystals with that warning, the HSE06 gaps were within 0.1 eV of VASP's. Its effect on the slabs is untested.", "warnings": ["Nothing tests how far the two crystals would react in time, or whether this interface could be grown. Other faces, endings or oxygen contents can give very different values."], "caution": "Some of these results are doubtful; see the notes after them.", "substrate": {"formula": "La2O3", "space_group": "P-3m1", "lattice_lengths_A": [3.924, 3.924, 6.077], "face": "(0001)", "cells_in_the_ending": 1, "outer_planes_before_relaxing": "O, La at 0.7 Å, O at 2.1 Å", "on_the_relaxed_bare_face": "each element's outermost atom lies at a depth of 0.0 Å for O and 0.6 Å for La", "hse06_gap_eV": 5.27, "r2scan_rvv10_gap_without_spin_orbit_coupling_eV": 4.18, "spin_orbit_coupling_included": true, "bare_ionisation_energy_eV": 6.37, "bare_electron_affinity_eV": 1.09}, "film": {"formula": "Si", "space_group": "Fd-3m", "lattice_lengths_A": [5.431, 5.431, 5.431], "face": "(111)", "cells_in_the_ending": 1, "outer_planes_before_relaxing": "Si, Si at 0.8 Å", "note": "The lattice lengths are the unstrained crystal's, and the bare levels the strained film's.", "hse06_gap_eV": 1.12, "r2scan_rvv10_gap_without_spin_orbit_coupling_eV": 0.72, "spin_orbit_coupling_included": false, "bare_ionisation_energy_eV": 5.29, "bare_electron_affinity_eV": 4.17}, "fit": "1 cell of Si(111) on 1 of La₂O₃(0001), with [01-1] along [11-20], in 13.3 Å² and 32 atoms; the film is strained by +2.2% and +2.2% in the plane and −0.9% along its normal", "values": {"valence_offset_eV": 3.62, "conduction_offset_eV": -0.54, "work_of_separation_J_per_m2": 1.17, "shortest_distance_across_A": 1.71, "interface_dipole_eV": 2.54, "alignment": "straddling (type I), with the lower conduction edge in Si and the higher valence edge in Si"}, "standard_errors": {}, "definitions": {"valence_offset_eV": "The film's valence edge less the substrate's.", "conduction_offset_eV": "The film's conduction edge less the substrate's.", "work_of_separation_J_per_m2": "The energy to part the interface into two relaxed slabs, with the film still strained.", "shortest_distance_across_A": "The shortest distance between an atom of the substrate and one of the film.", "interface_dipole_eV": "How far joining raises the film's levels against the substrate's, from where a common vacuum level puts them."}, "search": ["the learned potential PET-MAD, with D3's dispersion, relaxed 32 placings, and has a work of separation of 1.80 J/m² for this one", "La₂O₃ ends, before relaxing and in one cell of its face, in O, La at 0.7 Å, O at 2.1 Å", "Si ends, before relaxing and in one cell of its face, in Si, Si at 0.8 Å", "the far face of Si, away from the interface, is capped with hydrogen, which the count of atoms includes"], "other_endings": [], "bonding": "shortest distance across 1.71 Å (Si–O, the film's atom first); contacts within 1.17 times their covalent radii and 0.7 Å of both atoms' shortest: Si–O 7.5 per nm² at 1.71 Å, Si–La 7.5 per nm² at 3.25 Å", "structure": {"cell_A": [[3.924, 0.0, 0.0], [-1.962, 3.398, 0.0], [0.0, 0.0, 56.0]], "symbols": "O La O La O O La O La O O La O La O Si Si Si Si Si Si Si Si Si Si Si Si Si Si Si Si H", "substrate_atoms": 15, "positions_from_the_learned_potential_A": [[-0.0, 2.26, 6.86], [1.96, 1.13, 7.49], [0.0, 0.01, 9.03], [-0.0, 2.26, 10.52], [1.96, 1.13, 11.19], [-0.0, 2.27, 12.96], [1.96, 1.13, 13.62], [0.0, 0.0, 15.11], [-0.0, 2.27, 16.6], [1.96, 1.13, 17.26], [-0.0, 2.27, 19.12], [1.96, 1.13, 19.64], [1.96, 3.4, 21.4], [-0.0, 2.27, 22.67], [1.96, 1.13, 23.52], [3.91, 0.01, 47.64], [-0.02, 2.28, 46.92], [-0.02, 2.27, 44.57], [1.95, 1.14, 43.82], [1.95, 1.13, 41.47], [1.94, 3.4, 40.71], [1.95, 3.4, 38.36], [-0.02, 2.26, 37.6], [-0.02, 2.26, 35.25], [1.94, 1.13, 34.5], [1.95, 1.13, 32.14], [1.94, 3.4, 31.39], [1.95, 3.4, 29.04], [-0.01, 2.26, 28.31], [0.0, 2.27, 25.96], [1.96, 1.13, 25.25], [3.91, 0.01, 49.14]], "relaxed_positions_A": [[-0.0, 2.26, 6.86], [1.96, 1.13, 7.49], [0.0, 0.01, 9.03], [-0.0, 2.26, 10.52], [1.96, 1.13, 11.19], [0.0, 2.27, 12.96], [1.96, 1.13, 13.62], [0.0, 0.0, 15.11], [0.0, 2.27, 16.6], [1.96, 1.13, 17.26], [-0.0, 2.27, 19.04], [1.96, 1.13, 19.7], [1.96, 3.4, 21.31], [-0.0, 2.27, 22.66], [1.97, 1.13, 23.56], [3.9, 0.02, 47.59], [-0.02, 2.29, 46.87], [-0.02, 2.28, 44.52], [1.94, 1.15, 43.77], [1.94, 1.14, 41.42], [1.94, 3.41, 40.66], [1.94, 3.41, 38.31], [-0.02, 2.28, 37.56], [-0.02, 2.28, 35.2], [1.94, 1.14, 34.45], [1.94, 1.14, 32.09], [1.94, 3.41, 31.34], [1.94, 3.41, 28.98], [-0.02, 2.27, 28.26], [-0.0, 2.27, 25.91], [1.96, 1.13, 25.28], [3.9, 0.02, 49.09]], "largest_force_eV_per_A": 0.027}, "spins_of_the_dangling_bonds": ["from a start with parallel spins, and in our DFT code's spheres, the one atom with a dangling bond on Si's joining face keeps 0.26 µB when it's bare, and next to none in the joined cell", "spin on the dangling bonds of its joining face lowers Si's bare slab by 0.18 J/m², once it's relaxed again", "starting the dangling bonds with spin lowers the joined cell by next to nothing"], "notes_on_the_results": {"warnings": ["Alone, the slab of Si has states deep in its gap, as a face that isn't fully reconstructed does. Its bare levels, the dipole and the work may therefore be far from a real surface's, and so may the line-up where the crystals hardly bond.", "The joined cell has next to no gap in r²SCAN, so the offsets depend on how the states there are filled.", "The dangling bonds' spins were started only in the collinear ways that the method names, on structures that were found without them. r²SCAN often favours magnetism too much, and the real face may have none."]}, "run_times": ["structure search with the learned potential PET-MAD and D3 (32 atoms): 78 s on 16 vCPUs (AMD EPYC).", "r²SCAN+rVV10 potentials and edges of a bulk crystal in our DFT code, 2 runs (2 to 5 atoms): 5 to 6 s each on 16 vCPUs (AMD EPYC, Intel Xeon).", "HSE06 band edges of a bulk crystal in our DFT code, 2 runs (2 to 5 atoms): 6 to 7 s each on 16 vCPUs (AMD EPYC, Intel Xeon).", "r²SCAN+rVV10 relaxation of a slab in our DFT code, 3 runs (15 to 32 atoms): 19 to 68 s each on 16 vCPUs (AMD EPYC).", "r²SCAN+rVV10 single point of a slab in our DFT code, 3 runs (15 to 32 atoms): 8 to 16 s each on 16 vCPUs (AMD EPYC).", "r²SCAN+rVV10 single point of a slab, from further starts of its spins, in our DFT code, 3 runs (17 to 32 atoms): 13 to 59 s each on 16 vCPUs (AMD EPYC, Intel Xeon).", "r²SCAN+rVV10 relaxation of a slab, from further starts of its spins, in our DFT code (17 atoms): 99 s on 16 vCPUs (Intel Xeon).", "HSE06 band edges of La₂O₃, at listed points and over the zone, in our DFT code (5 atoms): 16 s on 16 vCPUs (Intel Xeon).", "HSE06 band edges of Si, at listed points and over the zone, in our DFT code (2 atoms): 7 s on 16 vCPUs (AMD EPYC)."]}